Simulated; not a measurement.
{"formula": "Fr3NbTeS3", "space_group": "R3m", "property": "Bader charges", "method": {"name": "r²SCAN+rVV10, with Bader's analysis of the density", "program": "our DFT code", "known_error": "In our tests on over 100 crystals, our DFT code's and VASP's mean charges of an element differed by 0.01 e in the median, and by about 0.3 e at most, in perchlorates, where our DFT code's match a calculation with all the electrons."}, "notes": ["A Bader charge is not an oxidation state: in a salt it's usually smaller, and in an alloy it also counts how the atoms share the space.", "Our own script averages the atoms' charges, and gives any maximum of the density on a bond between two like atoms of a non-metal or metalloid to those atoms.", "The values leave out spin–orbit coupling.", "The remaining notes are on the crystal's structure and ground state.", "Nearly all the compounds of Fr from which the hull is built are copies of like elements' compounds, so a missing competing phase is likelier than usual.", "The gap in r²SCAN+rVV10 is typically 20 to 30% too narrow, by our tests.", "With spin–orbit coupling a gap in r²SCAN+rVV10 is usually too narrow, so it needn't be nearer the real one than the gap without."], "structure": {"cell": {"a": 11.124, "c": 8.878}, "sites": [["Fr", "9b", 0.1402, 0.8598, 0], ["Nb", "3a", 0, 0, 0.6139], ["Te", "3a", 0, 0, 0.3116], ["S", "9b", 0.2228, 0.7772, 0.3682]], "relaxed_in": "r²SCAN+rVV10", "starting_structure": "a guess, made by putting other elements into another crystal's structure, with its cell estimated from like compounds, by learned potentials and a fit to DFT's volumes"}, "values": {"mean_charges_e": {"Fr": 0.8, "Nb": 1.83, "Te": -1.05, "S": -1.06}, "mean_basin_volumes_Å3": {"Fr": 44.2, "Nb": 15.5, "Te": 49.1, "S": 39.6}}, "ground_state": {"method": "r²SCAN+rVV10", "program": "our DFT code", "energy_above_hull_meV_per_atom": 45, "magnetic_order": "none"}, "run_times": {"this_property": ["Our DFT code, r²SCAN+rVV10 single point with Bader charges (8 atoms, 175 k-points): 38 s on 4 vCPUs (Intel Xeon)."]}}